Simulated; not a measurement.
{"series": "Diffusion of Ca along interfaces of Cu (fcc)", "what_changes": "the liner or cap", "about": "These values are gathered from the members' own records, and the series may have further members that aren't given here. A pair of members is compared in the methods that have both. The methods disagree on it if two put it in opposite orders, each by more than any stated margin, and it's otherwise too close to tell if one is within that margin. Signs are counted likewise. A percentage is null where the mean size is within the margin. Agreement between methods doesn't show that they're right.", "quantities": [{"quantity": "activation energy in the easiest direction, in eV", "methods_and_checks": ["r²SCAN forms and saddles in the DFT code, from a learned potential's search, with the other methods as single points on those structures, scaled to their own lattices. They're at 0 K, with one defect in a small periodic cell. Each activation energy counts from the lowest state in its own cell, so an interface that binds the mover can have a higher one than the crystal and still carry more. H, B, C, N and O were made to travel only as interstitials. Guests weren't tried inside the liner or cap. This sort missed its lab check, of activation energies along wires' interfaces. Differences between liners or caps were off by 0.39 eV, or 128% of their measured size. Real liners and caps are often amorphous, and ours are crystals."], "members": [{"member": "coincidence interface of Cu(111) with N-terminated TiN(111)", "note": "For Ca on a site, at the interface: in its lowest form the two sides have sheared by 0.5 Å, which one defect couldn't do to a wide interface, so its energy depends on the cell's coverage. For Ca in place of Cu, with one Cu vacancy, at the interface: in its lowest form the two sides have sheared by 0.4 Å, which one defect couldn't do to a wide interface, so its energy depends on the cell's coverage.", "r²SCAN": 1.06, "PBEsol": 1.1, "RPBE": 0.93}, {"member": "coincidence interface of Cu(111) with N-terminated WC-type TaN(0001)", "note": "For Ca on a site, at the interface: in its lowest form the two sides have sheared by 0.4 Å, which one defect couldn't do to a wide interface, so its energy depends on the cell's coverage.", "r²SCAN": 1.05, "PBEsol": 1.08, "RPBE": 0.94}, {"member": "coincidence interface of Cu(111) with Ru(0001)", "note": "This cell has three times the area of our usual one for this interface, in which a defect can join its own image, so other movers' values in that one aren't strictly comparable.", "r²SCAN": 1.61, "PBEsol": 1.72, "RPBE": 1.42}, {"member": "coincidence interface of Cu(111) with Si-terminated 3C-SiC(111)", "note": "For Ca in place of Cu, with one Cu vacancy, at the interface: at its highest point in either direction the two sides have sheared by 0.4 Å, which one defect couldn't do to a wide interface, so that barrier may depend on the cell's width.", "r²SCAN": 1.42, "PBEsol": 1.53, "RPBE": 1.29}, {"member": "coincidence interface of Cu(111) with Ta-terminated WC-type TaN(0001)", "r²SCAN": 1.09, "PBEsol": 1.05, "RPBE": 1.02}, {"member": "coincidence interface of Cu(111) with Ti-terminated TiN(111)", "note": "For Ca in place of Cu, with one Cu vacancy, at the interface: in this narrow cell it can travel through its periodic image, by a closed row of displaced atoms or by leaving a part of itself behind, which is no lone defect's route. Such forms, and the hops whose proposed paths do so, were set aside. For Ca as an interstitial, or on a site beside an interstitial Cu atom, at the interface: in this narrow cell its displaced atoms can form a row that closes on its own image, which is no lone defect. Such forms were set aside, with the hops whose proposed paths pass them, though one such form lies 2.64 eV lower in r²SCAN, at the relaxations' settings. ", "r²SCAN": 1.29, "PBEsol": 1.31, "RPBE": 1.04}, {"member": "coincidence interface of Cu(111) with bcc Ta(110)", "r²SCAN": 2.67, "PBEsol": 2.68, "RPBE": 2.23}, {"member": "coincidence interface of Cu(111) with β-Si3N4(0001)", "note": "For Ca as an interstitial, or on a site beside an interstitial Cu atom, at the interface: it probably lies lower just beyond the searched zone, so it may not stay at the interface.", "r²SCAN": 1.88, "PBEsol": 1.87, "RPBE": 1.65}], "agreement": {"margin": 0.05, "all methods": {"on_each_member's_sign": {"agree": 8, "disagree": 0}, "on_each_pair's_order": {"agree": 24, "disagree": 0, "too_close_to_tell": 4}}, "PBEsol against r²SCAN": {"on_each_member's_sign": {"agree": 8, "disagree": 0}, "on_each_pair's_order": {"agree": 25, "disagree": 0, "too_close_to_tell": 3}, "mean_difference": 0.0338, "mean_absolute_difference_as_percent_of_the_mean_size": 3.1, "mean_absolute_difference_in_changes_between_members_as_percent_of_their_mean_size": 10.2}, "RPBE against r²SCAN": {"on_each_member's_sign": {"agree": 8, "disagree": 0}, "on_each_pair's_order": {"agree": 24, "disagree": 0, "too_close_to_tell": 4}, "mean_difference": -0.194, "mean_absolute_difference_as_percent_of_the_mean_size": 12.8, "mean_absolute_difference_in_changes_between_members_as_percent_of_their_mean_size": 21.3}}}, {"quantity": "segregation energy of the lowest state, in eV (negative where it's bound)"}, {"quantity": "activation energy in the easiest direction less the perfect crystal's, in eV", "methods_and_checks": ["r²SCAN forms and saddles in the DFT code, from a learned potential's search, with the other methods as single points on those structures, scaled to their own lattices. They're at 0 K, with one defect in a small periodic cell. Each activation energy counts from the lowest state in its own cell, so an interface that binds the mover can have a higher one than the crystal and still carry more. H, B, C, N and O were made to travel only as interstitials. Guests weren't tried inside the liner or cap. This sort missed its lab check, of activation energies along wires' interfaces. Differences between liners or caps were off by 0.39 eV, or 128% of their measured size. Real liners and caps are often amorphous, and ours are crystals."], "members": [{"member": "coincidence interface of Cu(111) with N-terminated TiN(111)", "note": "For Ca on a site, at the interface: in its lowest form the two sides have sheared by 0.5 Å, which one defect couldn't do to a wide interface, so its energy depends on the cell's coverage. For Ca in place of Cu, with one Cu vacancy, at the interface: in its lowest form the two sides have sheared by 0.4 Å, which one defect couldn't do to a wide interface, so its energy depends on the cell's coverage.", "r²SCAN": -0.29, "PBEsol": -0.38, "RPBE": -0.22}, {"member": "coincidence interface of Cu(111) with N-terminated WC-type TaN(0001)", "note": "For Ca on a site, at the interface: in its lowest form the two sides have sheared by 0.4 Å, which one defect couldn't do to a wide interface, so its energy depends on the cell's coverage.", "r²SCAN": -0.3, "PBEsol": -0.39, "RPBE": -0.21}, {"member": "coincidence interface of Cu(111) with Ru(0001)", "note": "This cell has three times the area of our usual one for this interface, in which a defect can join its own image, so other movers' values in that one aren't strictly comparable.", "r²SCAN": 0.26, "PBEsol": 0.24, "RPBE": 0.26}, {"member": "coincidence interface of Cu(111) with Si-terminated 3C-SiC(111)", "note": "For Ca in place of Cu, with one Cu vacancy, at the interface: at its highest point in either direction the two sides have sheared by 0.4 Å, which one defect couldn't do to a wide interface, so that barrier may depend on the cell's width.", "r²SCAN": 0.07, "PBEsol": 0.06, "RPBE": 0.14}, {"member": "coincidence interface of Cu(111) with Ta-terminated WC-type TaN(0001)", "r²SCAN": -0.26, "PBEsol": -0.42, "RPBE": -0.14}, {"member": "coincidence interface of Cu(111) with Ti-terminated TiN(111)", "note": "For Ca in place of Cu, with one Cu vacancy, at the interface: in this narrow cell it can travel through its periodic image, by a closed row of displaced atoms or by leaving a part of itself behind, which is no lone defect's route. Such forms, and the hops whose proposed paths do so, were set aside. For Ca as an interstitial, or on a site beside an interstitial Cu atom, at the interface: in this narrow cell its displaced atoms can form a row that closes on its own image, which is no lone defect. Such forms were set aside, with the hops whose proposed paths pass them, though one such form lies 2.64 eV lower in r²SCAN, at the relaxations' settings. ", "r²SCAN": -0.06, "PBEsol": -0.16, "RPBE": -0.11}, {"member": "coincidence interface of Cu(111) with bcc Ta(110)", "r²SCAN": 1.31, "PBEsol": 1.2, "RPBE": 1.07}, {"member": "coincidence interface of Cu(111) with β-Si3N4(0001)", "note": "For Ca as an interstitial, or on a site beside an interstitial Cu atom, at the interface: it probably lies lower just beyond the searched zone, so it may not stay at the interface.", "r²SCAN": 0.53, "PBEsol": 0.4, "RPBE": 0.49}], "agreement": {"margin": 0.05, "all methods": {"on_each_member's_sign": {"agree": 8, "disagree": 0}, "on_each_pair's_order": {"agree": 24, "disagree": 0, "too_close_to_tell": 4}}, "PBEsol against r²SCAN": {"on_each_member's_sign": {"agree": 8, "disagree": 0}, "on_each_pair's_order": {"agree": 25, "disagree": 0, "too_close_to_tell": 3}, "mean_difference": -0.0888, "mean_absolute_difference_as_percent_of_the_mean_size": 23.1, "mean_absolute_difference_in_changes_between_members_as_percent_of_their_mean_size": 9.8}, "RPBE against r²SCAN": {"on_each_member's_sign": {"agree": 8, "disagree": 0}, "on_each_pair's_order": {"agree": 24, "disagree": 0, "too_close_to_tell": 4}, "mean_difference": 0.0025, "mean_absolute_difference_as_percent_of_the_mean_size": 22.1, "mean_absolute_difference_in_changes_between_members_as_percent_of_their_mean_size": 21.2}}}, {"quantity": "activation energy of that mover's dilute flux in the easiest direction less the perfect crystal's, in eV (with the segregation energy counted)", "methods_and_checks": ["r²SCAN forms and saddles in the DFT code, from a learned potential's search, with the other methods as single points on those structures, scaled to their own lattices. They're at 0 K, with one defect in a small periodic cell. Each activation energy counts from the lowest state in its own cell, so an interface that binds the mover can have a higher one than the crystal and still carry more. H, B, C, N and O were made to travel only as interstitials. Guests weren't tried inside the liner or cap. This sort missed its lab check, of activation energies along wires' interfaces. Differences between liners or caps were off by 0.39 eV, or 128% of their measured size. Real liners and caps are often amorphous, and ours are crystals."], "members": [{"member": "coincidence interface of Cu(111) with N-terminated TiN(111)", "note": "For Ca on a site, at the interface: in its lowest form the two sides have sheared by 0.5 Å, which one defect couldn't do to a wide interface, so its energy depends on the cell's coverage. For Ca in place of Cu, with one Cu vacancy, at the interface: in its lowest form the two sides have sheared by 0.4 Å, which one defect couldn't do to a wide interface, so its energy depends on the cell's coverage.", "r²SCAN": -2.59, "PBEsol": -2.43, "RPBE": -2.6}, {"member": "coincidence interface of Cu(111) with N-terminated WC-type TaN(0001)", "note": "For Ca on a site, at the interface: in its lowest form the two sides have sheared by 0.4 Å, which one defect couldn't do to a wide interface, so its energy depends on the cell's coverage.", "r²SCAN": -2.57, "PBEsol": -2.48, "RPBE": -2.58}, {"member": "coincidence interface of Cu(111) with Ru(0001)", "note": "This cell has three times the area of our usual one for this interface, in which a defect can join its own image, so other movers' values in that one aren't strictly comparable.", "r²SCAN": -0.37, "PBEsol": -0.32, "RPBE": -0.32}, {"member": "coincidence interface of Cu(111) with Si-terminated 3C-SiC(111)", "note": "For Ca in place of Cu, with one Cu vacancy, at the interface: at its highest point in either direction the two sides have sheared by 0.4 Å, which one defect couldn't do to a wide interface, so that barrier may depend on the cell's width.", "r²SCAN": -0.64, "PBEsol": -0.6, "RPBE": -0.6}, {"member": "coincidence interface of Cu(111) with Ta-terminated WC-type TaN(0001)", "r²SCAN": -0.53, "PBEsol": -0.57, "RPBE": -0.6}, {"member": "coincidence interface of Cu(111) with Ti-terminated TiN(111)", "note": "For Ca in place of Cu, with one Cu vacancy, at the interface: in this narrow cell it can travel through its periodic image, by a closed row of displaced atoms or by leaving a part of itself behind, which is no lone defect's route. Such forms, and the hops whose proposed paths do so, were set aside. For Ca as an interstitial, or on a site beside an interstitial Cu atom, at the interface: in this narrow cell its displaced atoms can form a row that closes on its own image, which is no lone defect. Such forms were set aside, with the hops whose proposed paths pass them, though one such form lies 2.64 eV lower in r²SCAN, at the relaxations' settings. ", "r²SCAN": -0.17, "PBEsol": -0.2, "RPBE": -0.27}, {"member": "coincidence interface of Cu(111) with bcc Ta(110)", "r²SCAN": 0.47, "PBEsol": 0.42, "RPBE": 0.25}, {"member": "coincidence interface of Cu(111) with β-Si3N4(0001)", "note": "For Ca as an interstitial, or on a site beside an interstitial Cu atom, at the interface: it probably lies lower just beyond the searched zone, so it may not stay at the interface.", "r²SCAN": -2.23, "PBEsol": -2.08, "RPBE": -2.0}], "agreement": {"margin": 0.05, "all methods": {"on_each_member's_sign": {"agree": 8, "disagree": 0}, "on_each_pair's_order": {"agree": 25, "disagree": 0, "too_close_to_tell": 3}}, "PBEsol against r²SCAN": {"on_each_member's_sign": {"agree": 8, "disagree": 0}, "on_each_pair's_order": {"agree": 26, "disagree": 0, "too_close_to_tell": 2}, "mean_difference": 0.0462, "mean_absolute_difference_as_percent_of_the_mean_size": 6.4, "mean_absolute_difference_in_changes_between_members_as_percent_of_their_mean_size": 7.1}, "RPBE against r²SCAN": {"on_each_member's_sign": {"agree": 8, "disagree": 0}, "on_each_pair's_order": {"agree": 25, "disagree": 0, "too_close_to_tell": 3}, "mean_difference": -0.0113, "mean_absolute_difference_as_percent_of_the_mean_size": 7.6, "mean_absolute_difference_in_changes_between_members_as_percent_of_their_mean_size": 10.8}}}]}